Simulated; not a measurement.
{"series": "Ordered monolayers: R = dodecyl; bare wurtzite ZnO(10-10); 2.98 molecules per nm²", "what_changes": "the head", "about": "These values are gathered from the members' own records, and the series may have further members that aren't given here. A pair of members is compared in the methods that have both. The methods disagree on it if two put it in opposite orders, each by more than any stated margin, and it's otherwise too close to tell if one is within that margin. Signs are counted likewise. A percentage is null where the mean size is within the margin. Agreement between methods doesn't show that they're right.", "quantities": [{"quantity": "the energy of the equation, per molecule, in eV", "methods_and_checks": ["Plane-wave PAW DFT in VASP 6.6.1, at 0 K with no vibrations. rev-vdW-DF2 relaxed the structures, and r²SCAN+rVV10, optB88-vdW and BEEF-vdW are single points on those. These calculations missed our marks against measured monolayers, as their changes of work function are off by 69 to 87%, mostly too negative, and their energies are unchecked. A second, harder search of 55 random layers found a packing over 0.1 eV lower for 3 of them, by up to 0.3 eV (16%). It moved their changes of work function, which depend strongly on the packing, by about 0.14 eV (12%) on average, and by up to 1.6 eV."], "members": [{"member": "R–COOH → RCOO* + H*", "rev-vdW-DF2": -3.2, "r²SCAN+rVV10": -3.41, "optB88-vdW": -3.72, "BEEF-vdW": -2.94}, {"member": "R–NH₂ → RNH₂*", "rev-vdW-DF2": -2.4, "r²SCAN+rVV10": -2.53, "optB88-vdW": -2.86, "BEEF-vdW": -1.92}, {"member": "R–OH → RO* + H*", "rev-vdW-DF2": -2.29, "r²SCAN+rVV10": -2.45, "optB88-vdW": -2.74, "BEEF-vdW": -1.8}, {"member": "R–PO(OH)₂ → RPO₃H* + H*", "rev-vdW-DF2": -4.08, "r²SCAN+rVV10": -4.34, "optB88-vdW": -4.58, "BEEF-vdW": -3.72}, {"member": "R–SH → RS* + H*", "rev-vdW-DF2": -2.82, "r²SCAN+rVV10": -3.01, "optB88-vdW": -3.27, "BEEF-vdW": -2.44}], "agreement": {"margin": 0.1, "all methods": {"on_each_member's_sign": {"agree": 5, "disagree": 0}, "on_each_pair's_order": {"agree": 9, "disagree": 0, "too_close_to_tell": 1}}, "r²SCAN+rVV10 against rev-vdW-DF2": {"on_each_member's_sign": {"agree": 5, "disagree": 0}, "on_each_pair's_order": {"agree": 9, "disagree": 0, "too_close_to_tell": 1}, "mean_difference": -0.19, "mean_absolute_difference_as_percent_of_the_mean_size": 6.4, "mean_absolute_difference_in_changes_between_members_as_percent_of_their_mean_size": 7.1}, "optB88-vdW against rev-vdW-DF2": {"on_each_member's_sign": {"agree": 5, "disagree": 0}, "on_each_pair's_order": {"agree": 10, "disagree": 0}, "mean_difference": -0.476, "mean_absolute_difference_as_percent_of_the_mean_size": 16.1, "mean_absolute_difference_in_changes_between_members_as_percent_of_their_mean_size": 4.3}, "BEEF-vdW against rev-vdW-DF2": {"on_each_member's_sign": {"agree": 5, "disagree": 0}, "on_each_pair's_order": {"agree": 10, "disagree": 0}, "mean_difference": 0.394, "mean_absolute_difference_as_percent_of_the_mean_size": 13.3, "mean_absolute_difference_in_changes_between_members_as_percent_of_their_mean_size": 13.2}}}, {"quantity": "the change of work function, in eV", "methods_and_checks": ["Plane-wave PAW DFT in VASP 6.6.1, at 0 K with no vibrations. rev-vdW-DF2 relaxed the structures, and r²SCAN+rVV10, optB88-vdW and BEEF-vdW are single points on those. These calculations missed our marks against measured monolayers, as their changes of work function are off by 69 to 87%, mostly too negative, and their energies are unchecked. A second, harder search of 55 random layers found a packing over 0.1 eV lower for 3 of them, by up to 0.3 eV (16%). It moved their changes of work function, which depend strongly on the packing, by about 0.14 eV (12%) on average, and by up to 1.6 eV."], "members": [{"member": "R–COOH → RCOO* + H*", "rev-vdW-DF2": -0.79, "r²SCAN+rVV10": -0.74, "optB88-vdW": -0.79, "BEEF-vdW": -0.7}, {"member": "R–NH₂ → RNH₂*", "rev-vdW-DF2": -2.04, "r²SCAN+rVV10": -2.03, "optB88-vdW": -2.05, "BEEF-vdW": -2.02}, {"member": "R–OH → RO* + H*", "rev-vdW-DF2": -0.77, "r²SCAN+rVV10": -0.72, "optB88-vdW": -0.76, "BEEF-vdW": -0.67}, {"member": "R–PO(OH)₂ → RPO₃H* + H*", "rev-vdW-DF2": -0.62, "r²SCAN+rVV10": -0.53, "optB88-vdW": -0.61, "BEEF-vdW": -0.5}, {"member": "R–SH → RS* + H*", "rev-vdW-DF2": -1.19, "r²SCAN+rVV10": -1.14, "optB88-vdW": -1.18, "BEEF-vdW": -1.1}], "agreement": {"margin": 0.3, "all methods": {"on_each_member's_sign": {"agree": 5, "disagree": 0}, "on_each_pair's_order": {"agree": 7, "disagree": 0, "too_close_to_tell": 3}}, "r²SCAN+rVV10 against rev-vdW-DF2": {"on_each_member's_sign": {"agree": 5, "disagree": 0}, "on_each_pair's_order": {"agree": 7, "disagree": 0, "too_close_to_tell": 3}, "mean_difference": 0.05, "mean_absolute_difference_as_percent_of_the_mean_size": 4.6, "mean_absolute_difference_in_changes_between_members_as_percent_of_their_mean_size": 4.9}, "optB88-vdW against rev-vdW-DF2": {"on_each_member's_sign": {"agree": 5, "disagree": 0}, "on_each_pair's_order": {"agree": 7, "disagree": 0, "too_close_to_tell": 3}, "mean_difference": 0.004, "mean_absolute_difference_as_percent_of_the_mean_size": 0.7, "mean_absolute_difference_in_changes_between_members_as_percent_of_their_mean_size": 1.5}, "BEEF-vdW against rev-vdW-DF2": {"on_each_member's_sign": {"agree": 5, "disagree": 0}, "on_each_pair's_order": {"agree": 7, "disagree": 0, "too_close_to_tell": 3}, "mean_difference": 0.084, "mean_absolute_difference_as_percent_of_the_mean_size": 7.8, "mean_absolute_difference_in_changes_between_members_as_percent_of_their_mean_size": 6.4}}}]}